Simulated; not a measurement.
{"material": "Fm-3m Co₂FeAl(110) on Pnma PbBi₂S₄(001)", "family": "metals on semiconductors and insulators", "design": {"substrate": "PbBi2S4", "film": "Co2FeAl", "fit": 1}, "method": "One abrupt interface between two stoichiometric slabs in vacuum, at 0 K, with the film strained to the substrate. Indices are on the axes of each space group's standard setting. Each crystal was relaxed beforehand in r²SCAN+rVV10 in VASP. The learned potential PET-MAD ranked its faces and endings, and with D3 chose the arrangement, and but for magnetic metals and some other magnets set the film's thinning and inner displacements and each slab's far face, which DFT holds as they are. r²SCAN+rVV10 in our DFT code (PAW, 480 eV, dipole correction) relaxed up to 6 Å on each side of the interface, and the same atoms of each slab alone, for up to three pairs of endings. The values are those of the pair with the highest work of separation less the cost of its two cuts, which is the potential's less what the bare slabs gain in DFT. Band edges are those of the unstrained bulk crystals in HSE06, plus any spin–orbit shift, lined up by the atoms' potentials in each slab's middle, and followed to the interface along any field there. The spin–orbit shifts of PbBi₂S₄ are HSE06's own, on that build. They're how far the whole zone's edges move, against the mean potential, when the coupling is turned on.", "check_against_measurements": {"summary": "The barriers were compared with published measurements on 249 pairs, whatever face was measured and with a pair's two barriers related by its measured gap, and were 0.45 eV off for electrons and 0.53 for holes (root mean square), with the largest misses on wide gaps. Their differences between two substrates under one metal beat predicting none, though for electrons only narrowly without the gaps of over 5 eV, but those between two metals on one substrate didn't: they were 0.44 eV off against 0.38, though 70% of those measured at 0.2 eV or more had the right sign. The works were compared with those of 62 pairs, mostly from liquid drops on ceramics or glass and then raised by 28% (the median by which the solid metals' calculated surface energies exceed their liquids' measured surface tensions), and were 0.76 J/m² too high on average, most of all on nitrides, SiC and diamond, and their differences were worse than predicting none (1.04 against 0.54 J/m²). The dipole is unchecked. Where two metals' barriers were calculated to differ by 0.65 eV or more, the measured difference was typically a third of that, so a ranking of metals is the calculation's, and may not hold in real contacts. The 25 electron barriers that were calculated at 0.6 eV or less, with 1.5 eV or more for holes, were 0.5 eV too low on average. About a fifth of the library was added after this comparison: most of its magnets, ordered alloys and semimetals, every crystal of over 24 atoms, and those with Pr, Nd or a noble gas. Eleven electron barriers with those metals, seven of them Cr's, were then 0.77 eV off, or 0.43 without Cr on BN, which was 2.2 eV too low. Three more were stopped unfinished.", "properties": {"electron barrier": {"bar": "missed, with an error in a change of substrate of 0.63 eV, against a bar of 0.40 and 1.31 for predicting no change", "least_change_taken_as_resolved": "0.65 eV"}, "hole barrier": {"bar": "missed, with an error in a change of substrate of 0.80 eV, against a bar of 0.40 and 1.71 for predicting no change", "least_change_taken_as_resolved": "0.8 eV"}}, "failed": {"a barrier's change between two metals on one substrate": "an error of 0.44 eV, against a bar of 0.40 and 0.38 for predicting no change", "work of separation": "an error in a change of 1.04 J/m², against a bar of 0.45 and 0.54 for predicting no change"}}, "known_limit": "Against measurements of liquid metals on crystals with a gap, this method's works of separation did worse than predicting no change. They are those of ideal, clean faces, and can be many times the measured ones, above all on diamond, SiC and nitrides.", "warnings": ["Only those faces of PbBi₂S₄ that have small cells were tried, so it may have one of lower energy.", "Nothing tests how far the two crystals would react in time, or whether this interface could be grown. Other faces, endings or oxygen contents can give very different values."], "caution": "Some of these results are doubtful; see the notes after them.", "substrate": {"formula": "PbBi2S4", "space_group": "Pnma", "lattice_lengths_A": [11.753, 4.082, 14.526], "face": "(001)", "cells_in_the_ending": 1, "outer_planes_before_relaxing": "S₂, Pb at 0.9 Å, Bi₂S at 1.7 Å, S at 2.9 Å", "on_the_relaxed_bare_face": "each element's outermost atom lies at a depth of 0.0 Å for S, 1.2 Å for Pb and 1.4 Å for Bi", "hse06_gap_eV": 1.12, "r2scan_rvv10_gap_without_spin_orbit_coupling_eV": 1.34, "spin_orbit_coupling_included": true, "bare_ionisation_energy_eV": 6.29, "bare_electron_affinity_eV": 5.16}, "film": {"formula": "Co2FeAl", "space_group": "Fm-3m", "lattice_lengths_A": [5.644, 5.644, 5.644], "face": "(110)", "cells_in_the_ending": 1, "outer_planes_before_relaxing": "Co₂FeAl, Co₂FeAl at 2.0 Å", "on_the_relaxed_bare_face": "each element's outermost atom lies at a depth of 0.0 Å for Al, 0.0 Å for Co and 0.1 Å for Fe", "note": "The lattice lengths are the unstrained crystal's, and the bare levels the strained film's.", "bare_work_function_eV": 4.79}, "fit": "2 cells of Co₂FeAl(110) on 1 of PbBi₂S₄(001), with [1-10] along [010], in 48.0 Å² and 104 atoms; the film is strained by +4.1% and +2.3% in the plane and −3.5% along its normal", "values": {"electron_barrier_eV": null, "hole_barrier_eV": null, "work_of_separation_J_per_m2": 1.91, "shortest_distance_across_A": 2.27, "interface_dipole_eV": null}, "standard_errors": {"electron_barrier_eV": null, "hole_barrier_eV": null, "interface_dipole_eV": null}, "definitions": {"electron_barrier_eV": "The substrate's conduction edge less the Fermi level.", "hole_barrier_eV": "The Fermi level less the substrate's valence edge.", "work_of_separation_J_per_m2": "The energy to part the interface into two relaxed slabs, with the film still strained.", "shortest_distance_across_A": "The shortest distance between an atom of the substrate and one of the film.", "interface_dipole_eV": "How far joining raises the film's levels against the substrate's, from where a common vacuum level puts them.", "standard_errors": "Rough allowances for tied endings, a field in a slab, charge in r²SCAN's bands or a semimetal's gap on the k-mesh. They aren't statistical, and leave out the method's own error."}, "search": ["the learned potential PET-MAD, with D3's dispersion, relaxed 32 placings, and has a work of separation of 1.88 J/m² for this one", "PbBi₂S₄ ends, before relaxing and in one cell of its face, in S₂, Pb at 0.9 Å, Bi₂S at 1.7 Å, S at 2.9 Å", "Co₂FeAl ends, before relaxing and in one cell of its face, in Co₂FeAl, Co₂FeAl at 2.0 Å", "the potential has no spin, and was given Ni in place of Co and Cr in place of Fe", "in the search, ferromagnetic Co₂FeAl kept its bulk's structure throughout"], "other_endings": [], "bonding": "shortest distance across 2.27 Å (Co–S, the film's atom first); contacts within 1.17 times their covalent radii and 0.7 Å of both atoms' shortest: Co–S 6.3 per nm² at 2.27–2.68 Å, Fe–S 4.2 per nm² at 2.31–2.32 Å, Al–S 4.2 per nm² at 2.38–2.49 Å, Co–Bi 4.2 per nm² at 2.55–3.17 Å, Co–Pb 2.1 per nm² at 2.66 Å", "structure": {"cell_A": [[4.082, 0.0, 0.0], [0.0, 11.753, 0.0], [0.0, 0.0, 53.76]], "symbols": "S S Pb Bi Bi S S S S Bi Bi Pb S S S S Pb Bi Bi S S S S Bi Bi Pb S S S S Pb Bi Bi S S S S Bi Bi Pb S S S S Pb Bi Bi S S S S Bi Bi Pb S S Co Co Fe Al Co Co Fe Al Co Co Fe Al Co Co Fe Al Co Co Fe Al Co Co Fe Al Co Co Fe Al Co Co Fe Al Co Co Fe Al Co Co Fe Al Co Co Fe Al Co Co Fe Al", "substrate_atoms": 56, "positions_from_the_learned_potential_A": [[1.02, 11.45, 7.09], [3.06, 3.12, 7.35], [1.02, 8.9, 8.3], [3.06, 0.8, 8.49], [1.03, 4.33, 8.86], [3.06, 6.43, 8.81], [3.06, 9.72, 10.05], [1.02, 1.96, 10.43], [1.02, 5.21, 11.57], [3.06, 6.98, 11.47], [1.02, 10.94, 11.89], [3.06, 2.91, 12.43], [1.02, 8.67, 13.13], [3.06, 0.21, 13.32], [3.06, 6.08, 14.38], [1.02, 2.8, 14.58], [3.06, 8.79, 15.27], [1.02, 5.08, 15.9], [3.06, 1.2, 16.07], [1.02, 11.13, 16.15], [1.02, 7.81, 17.3], [3.06, 3.94, 17.66], [3.06, 0.63, 18.81], [1.02, 10.55, 18.9], [3.06, 6.67, 19.06], [1.02, 2.96, 19.7], [3.06, 8.95, 20.39], [1.02, 5.67, 20.58], [1.02, 11.55, 21.65], [3.06, 3.08, 21.84], [1.02, 8.84, 22.53], [3.06, 0.79, 23.17], [1.02, 4.68, 23.33], [3.06, 6.5, 23.42], [3.06, 9.82, 24.57], [1.02, 1.93, 24.92], [1.02, 5.25, 26.07], [3.06, 7.08, 26.16], [1.02, 10.96, 26.33], [3.06, 2.91, 26.96], [1.02, 8.67, 27.65], [3.06, 0.21, 27.84], [3.06, 6.08, 28.91], [1.02, 2.8, 29.1], [3.06, 8.79, 29.8], [1.0, 5.05, 30.37], [3.21, 0.96, 30.61], [1.12, 11.04, 30.88], [0.79, 7.68, 31.92], [3.07, 4.27, 32.29], [3.42, 0.88, 33.6], [1.37, 10.9, 34.58], [2.9, 6.63, 33.37], [1.49, 2.83, 34.39], [3.29, 8.92, 35.32], [0.6, 5.61, 35.3], [3.95, 5.84, 46.67], [3.95, 8.78, 46.67], [1.91, 7.31, 46.67], [1.91, 10.25, 46.67], [1.91, 8.78, 44.74], [1.91, 5.84, 44.74], [3.95, 10.25, 44.74], [3.95, 7.31, 44.74], [3.95, 5.84, 42.82], [3.95, 8.78, 42.82], [1.91, 7.31, 42.82], [1.91, 10.25, 42.82], [1.91, 8.78, 40.89], [1.91, 5.84, 40.89], [3.95, 10.25, 40.89], [3.95, 7.31, 40.89], [3.95, 5.84, 38.97], [3.95, 8.78, 38.97], [1.91, 7.31, 38.97], [1.91, 10.25, 38.97], [1.91, 8.78, 37.04], [1.91, 5.84, 37.04], [3.95, 10.25, 37.04], [3.95, 7.31, 37.04], [3.95, 11.71, 46.67], [3.95, 2.9, 46.67], [1.91, 1.43, 46.67], [1.91, 4.37, 46.67], [1.91, 2.9, 44.74], [1.91, 11.71, 44.74], [3.95, 4.37, 44.74], [3.95, 1.43, 44.74], [3.95, 11.71, 42.82], [3.95, 2.9, 42.82], [1.91, 1.43, 42.82], [1.91, 4.37, 42.82], [1.91, 2.9, 40.89], [1.91, 11.71, 40.89], [3.95, 4.37, 40.89], [3.95, 1.43, 40.89], [3.95, 11.71, 38.97], [3.95, 2.9, 38.97], [1.91, 1.43, 38.97], [1.91, 4.37, 38.97], [1.91, 2.9, 37.04], [1.91, 11.71, 37.04], [3.95, 4.37, 37.04], [3.95, 1.43, 37.04]], "relaxed_positions_A": [[1.02, 11.45, 7.09], [3.06, 3.12, 7.35], [1.02, 8.9, 8.3], [3.06, 0.8, 8.49], [1.03, 4.33, 8.86], [3.06, 6.43, 8.81], [3.06, 9.72, 10.05], [1.02, 1.96, 10.43], [1.02, 5.21, 11.57], [3.06, 6.98, 11.47], [1.02, 10.94, 11.89], [3.06, 2.91, 12.43], [1.02, 8.67, 13.13], [3.06, 0.21, 13.32], [3.06, 6.08, 14.38], [1.02, 2.8, 14.58], [3.06, 8.79, 15.27], [1.02, 5.08, 15.9], [3.06, 1.2, 16.07], [1.02, 11.13, 16.15], [1.02, 7.81, 17.3], [3.06, 3.94, 17.66], [3.06, 0.63, 18.81], [1.02, 10.55, 18.9], [3.06, 6.67, 19.06], [1.02, 2.96, 19.7], [3.06, 8.95, 20.39], [1.02, 5.67, 20.58], [1.02, 11.55, 21.65], [3.06, 3.08, 21.84], [1.02, 8.84, 22.53], [3.06, 0.79, 23.17], [1.02, 4.68, 23.33], [3.06, 6.5, 23.42], [3.06, 9.82, 24.57], [1.02, 1.93, 24.92], [1.02, 5.25, 26.07], [3.06, 7.08, 26.16], [1.02, 10.96, 26.33], [3.06, 2.91, 26.96], [1.02, 8.67, 27.65], [3.06, 0.21, 27.84], [3.06, 6.08, 28.91], [1.02, 2.8, 29.1], [3.06, 8.79, 29.8], [1.0, 5.06, 30.39], [3.32, 0.96, 30.63], [1.18, 11.01, 30.87], [0.76, 7.68, 31.89], [3.05, 4.33, 32.29], [3.76, 0.97, 33.53], [1.83, 10.95, 34.65], [2.91, 6.7, 33.42], [1.78, 2.8, 34.5], [3.89, 8.82, 35.35], [0.46, 5.48, 35.34], [3.99, 5.76, 46.78], [3.99, 8.7, 46.78], [1.95, 7.23, 46.78], [1.95, 10.17, 46.78], [1.95, 8.7, 44.86], [1.95, 5.76, 44.86], [3.99, 10.17, 44.86], [3.99, 7.23, 44.86], [3.99, 5.76, 42.93], [3.99, 8.7, 42.93], [1.95, 7.23, 42.93], [1.95, 10.17, 42.93], [1.95, 8.69, 40.95], [1.94, 5.78, 40.96], [3.99, 10.16, 40.98], [3.99, 7.23, 40.95], [3.98, 5.72, 38.98], [4.0, 8.73, 38.96], [1.96, 7.24, 38.94], [1.95, 10.17, 38.99], [1.96, 8.77, 36.94], [1.99, 5.68, 37.01], [3.97, 10.33, 37.1], [4.02, 7.19, 37.07], [3.99, 11.64, 46.78], [3.99, 2.82, 46.78], [1.95, 1.35, 46.78], [1.95, 4.29, 46.78], [1.95, 2.82, 44.86], [1.95, 11.64, 44.86], [3.99, 4.29, 44.86], [3.99, 1.35, 44.86], [3.99, 11.64, 42.93], [3.99, 2.82, 42.93], [1.95, 1.35, 42.93], [1.95, 4.29, 42.93], [1.95, 2.82, 40.99], [1.94, 11.63, 40.98], [3.99, 4.3, 40.99], [3.99, 1.35, 41.01], [3.98, 11.64, 39.04], [3.99, 2.81, 39.05], [1.94, 1.35, 39.08], [1.95, 4.29, 39.04], [1.96, 2.75, 37.15], [1.93, 11.72, 37.08], [3.99, 4.12, 37.13], [3.98, 1.34, 37.05]], "largest_force_eV_per_A": 0.074}, "notes_on_the_results": {"warnings": ["The joined cell has rearranged, moving an atom of Bi in PbBi₂S₄ by 1.5 Å, and another search could end elsewhere.", "The comparison with measurements had no search of the whole zone, and took every spin–orbit shift from r²SCAN, so it doesn't test how the edges of PbBi₂S₄ are found here."], "why_null": "Values of electron_barrier_eV, hole_barrier_eV and interface_dipole_eV that aren't known to be sound are left out."}, "run_times": ["structure search with the learned potential PET-MAD and D3 (104 atoms): 175 s on 16 vCPUs (AMD EPYC).", "r²SCAN+rVV10 potentials and edges of a bulk crystal in our DFT code (28 atoms): 18 s on 16 vCPUs (Intel Xeon).", "HSE06 band edges of a bulk crystal in our DFT code (28 atoms): 17 s on 60 vCPUs (AMD EPYC).", "r²SCAN+rVV10 relaxation of a slab in our DFT code, 3 runs (48 to 104 atoms): 45 to 1,422 s each on 16 vCPUs (AMD EPYC).", "r²SCAN+rVV10 single point of a slab in our DFT code (104 atoms): 520 s on 60 vCPUs (AMD EPYC).", "r²SCAN+rVV10 single point of a slab in our DFT code, 2 runs (48 to 56 atoms): 70 to 124 s each on 16 vCPUs (AMD EPYC).", "HSE06 band edges of PbBi₂S₄, at listed points and over the zone, in our DFT code (28 atoms): 31 s on 16 vCPUs (AMD EPYC).", "HSE06 band edges of PbBi₂S₄ over the zone, without and with spin–orbit coupling, each started from r²SCAN, in our DFT code (28 atoms): 359 s on 16 vCPUs (Intel Xeon)."]}